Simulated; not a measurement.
{"formula": "Y4Au3Si", "space_group": "Pmm2", "property": "Bader charges", "method": {"name": "r²SCAN, with Bader's analysis of the density", "program": "our DFT code", "known_error": "In our tests on over 100 crystals, our DFT code's and VASP's mean charges of an element differed by 0.01 e in the median, and by about 0.3 e at most, in perchlorates, where our DFT code's match a calculation with all the electrons."}, "notes": ["Sites are numbered by element in the order of the structure's list, and are given only where an element's atoms differ by 0.05 e or more.", "A Bader charge is not an oxidation state: in a salt it's usually smaller, and in an alloy it also counts how the atoms share the space.", "Our own script averages the atoms' charges, and gives any maximum of the density on a bond between two like atoms of a non-metal or metalloid to those atoms.", "Electrons between the atoms, as in an electride, count as an atom's unless the density has a maximum there.", "The values leave out spin–orbit coupling."], "values": {"mean_charges_e": {"Y": 1.73, "Au": -1.79, "Si": -1.57}, "charges_of_unlike_sites_e": {"Y1": 1.68, "Y2": 1.76, "Y3": 1.75, "Y4": 1.74}, "mean_basin_volumes_Å3": {"Y": 16.2, "Au": 31.9, "Si": 28.9}}, "structure": {"cell": {"a": 3.945, "b": 4.348, "c": 11.035}, "sites": [["Y", "1a", 0, 0, 0], ["Y", "1b", 0, 0.5, 0.2732], ["Y", "1c", 0.5, 0, 0.4949], ["Y", "1d", 0.5, 0.5, 0.7799], ["Au", "1a", 0, 0, 0.7278], ["Au", "1b", 0, 0.5, 0.5475], ["Au", "1c", 0.5, 0, 0.2158], ["Si", "1d", 0.5, 0.5, 0.0566]], "relaxed_in": "r²SCAN", "starting_structure": "a guess, made by putting other elements into a known structure and scaling its cell"}, "ground_state": {"method": "r²SCAN", "program": "our DFT code", "energy_above_hull_meV_per_atom": 32, "magnetic_order": "none"}, "run_times": {"this_property": ["Our DFT code, r²SCAN single point with Bader charges (8 atoms, 432 k-points): 33 s on 4 vCPUs (AMD EPYC)."]}}